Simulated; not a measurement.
{"material": "Immm RbO(011) on Fm-3m K₂Pt(110)", "family": "junctions of semiconductors and insulators", "design": {"substrate": "K2Pt", "film": "RbO", "fit": 1}, "method": "One abrupt interface between two stoichiometric slabs in vacuum, at 0 K, with the film strained to the substrate. Indices are on the axes of each space group's standard setting. Each crystal was relaxed beforehand in r²SCAN+rVV10 in VASP. The learned potential PET-MAD ranked its faces and endings, and with D3 chose the arrangement, and but for magnetic metals and some other magnets set the film's thinning and inner displacements and each slab's far face, which DFT holds as they are. r²SCAN+rVV10 in our DFT code (PAW, 480 eV, dipole correction) relaxed up to 6 Å on each side of the interface, and the same atoms of each slab alone, for up to three pairs of endings. The values are those of the pair with the highest work of separation less the cost of its two cuts, which is the potential's less what the bare slabs gain in DFT. Band edges are those of the unstrained bulk crystals in HSE06, plus any spin–orbit shift from r²SCAN in VASP, lined up by the atoms' potentials in each slab's middle, and followed to the interface along any field there.", "check_against_measurements": {"summary": "The valence offsets were compared with published measurements on 103 pairs, whatever face was measured, and the conduction offsets on 40, many of them derived from measured gaps. They were 0.91 and 0.93 eV off (root mean square). Half of the valence offsets were within 0.38 eV, but 19 missed by over 1 eV, and the worst by 3.9 eV. Sorted afterwards, those with a face that is said to be made neutral by a partly filled plane, or with a warning of a field, did no better than predicting no change, and those with a gap of over 6 eV were about 1.2 eV off. The work and the dipole are unchecked. About a fifth of the library was added after this comparison: most of its magnets, ordered alloys and semimetals, every crystal of over 24 atoms, and those with Pr, Nd or a noble gas.", "properties": {"valence offset": {"bar": "missed, with a mean error in a change of 0.92 eV, against a bar of 0.35 and 1.76 for predicting no change", "least_change_taken_as_resolved": "0.95 eV"}, "conduction offset": {"bar": "missed, with a mean error in a change of 0.70 eV, against a bar of 0.35 and 1.42 for predicting no change", "least_change_taken_as_resolved": "0.95 eV"}}}, "known_limit": "Our DFT code often warns that a k-mesh, which is shifted off Γ, lacks the crystal's symmetry. For 107 bulk crystals with that warning, the HSE06 gaps were within 0.1 eV of VASP's. Its effect on the slabs is untested.", "warnings": ["Nothing tests how far the two crystals would react in time, or whether this interface could be grown. Other faces, endings or oxygen contents can give very different values."], "substrate": {"formula": "K2Pt", "space_group": "Fm-3m", "lattice_lengths_A": [7.495, 7.495, 7.495], "face": "(110)", "cells_in_the_ending": 1, "outer_planes_before_relaxing": "K₂Pt, K₂Pt at 2.6 Å", "on_the_relaxed_bare_face": "each element's outermost atom lies at a depth of 0.0 Å for K and 0.2 Å for Pt", "hse06_gap_eV": 1.82, "r2scan_rvv10_gap_without_spin_orbit_coupling_eV": 1.55, "spin_orbit_coupling_included": true, "bare_ionisation_energy_eV": 3.59, "bare_electron_affinity_eV": 1.77}, "film": {"formula": "RbO", "space_group": "Immm", "lattice_lengths_A": [4.14, 5.951, 7.025], "face": "(011)", "cells_in_the_ending": 1, "outer_planes_before_relaxing": "Rb, O at 0.5 Å, O at 1.7 Å, Rb at 2.2 Å", "on_the_relaxed_bare_face": "each element's outermost atom lies at a depth of 0.0 Å for Rb and 0.5 Å for O", "note": "The lattice lengths are the unstrained crystal's, and the bare levels the strained film's.", "hse06_gap_eV": 3.5, "r2scan_rvv10_gap_without_spin_orbit_coupling_eV": 2.21, "spin_orbit_coupling_included": true, "bare_ionisation_energy_eV": 2.74, "bare_electron_affinity_eV": -0.75}, "fit": "6 cells of RbO(011) on 3 of K₂Pt(110), with [01-1] along [1-1-2], in 119.2 Å² and 177 atoms; the film is strained by +4.5% and −0.3% in the plane and −1.2% along its normal", "values": {"valence_offset_eV": -0.0, "conduction_offset_eV": 1.67, "work_of_separation_J_per_m2": 0.24, "shortest_distance_across_A": 2.63, "interface_dipole_eV": -0.85, "alignment": "between types I and II, as the two valence edges are nearly level"}, "standard_errors": {}, "definitions": {"valence_offset_eV": "The film's valence edge less the substrate's.", "conduction_offset_eV": "The film's conduction edge less the substrate's.", "work_of_separation_J_per_m2": "The energy to part the interface into two relaxed slabs, with the film still strained.", "shortest_distance_across_A": "The shortest distance between an atom of the substrate and one of the film.", "interface_dipole_eV": "How far joining raises the film's levels against the substrate's, from where a common vacuum level puts them."}, "search": ["the learned potential PET-MAD, with D3's dispersion, relaxed 32 placings, and has a work of separation of 0.32 J/m² for this one", "K₂Pt ends, before relaxing and in one cell of its face, in K₂Pt, K₂Pt at 2.6 Å", "RbO ends, before relaxing and in one cell of its face, in Rb, O at 0.5 Å, O at 1.7 Å, Rb at 2.2 Å"], "other_endings": [], "bonding": "shortest distance across 2.63 Å (O–K, the film's atom first); contacts within 1.17 times their covalent radii and 0.7 Å of both atoms' shortest: O–K 3.4 per nm² at 2.63–3.04 Å, Rb–Pt 4.2 per nm² at 3.20–3.61 Å, Rb–K 5.9 per nm² at 3.29–3.60 Å", "structure": {"cell_A": [[5.3, 7.495, 0.0], [-10.6, 7.495, 0.0], [0.0, 0.0, 53.76]], "symbols": "K K Pt K K Pt K K Pt K K Pt K K Pt K K Pt K K Pt K K Pt K K Pt K K Pt K K Pt K K Pt K K Pt K K Pt K K Pt K K Pt K K Pt K K Pt K K Pt K K Pt K K Pt K K Pt K K Pt K K Pt K K Pt K K Pt K K Pt Rb O O Rb Rb O O Rb Rb O O Rb Rb O O Rb Rb O O Rb Rb O O Rb Rb O O Rb Rb O O Rb Rb O O Rb Rb O O Rb Rb O O Rb Rb O O Rb Rb O O Rb Rb O O Rb Rb O O Rb Rb O O Rb Rb O O Rb Rb O O Rb Rb O O Rb Rb O O Rb Rb O O Rb Rb O O Rb Rb O O Rb Rb O O Rb", "substrate_atoms": 81, "positions_from_the_learned_potential_A": [[-2.65, 9.27, 7.16], [-7.95, 5.72, 7.17], [-5.31, 7.49, 7.32], [-5.3, 13.11, 9.85], [-5.3, 9.38, 9.84], [-2.66, 11.24, 9.74], [-2.65, 9.37, 12.45], [-7.95, 5.62, 12.45], [-5.3, 7.5, 12.45], [-5.3, 13.12, 15.1], [-5.3, 9.37, 15.1], [-2.65, 11.24, 15.1], [-2.65, 9.37, 17.75], [-7.95, 5.62, 17.75], [-5.3, 7.5, 17.75], [-5.3, 13.12, 20.4], [-5.3, 9.37, 20.4], [-2.65, 11.24, 20.4], [-2.65, 9.37, 23.05], [-2.65, 13.12, 23.05], [-5.3, 7.5, 23.05], [-5.22, 13.13, 25.65], [-5.46, 9.33, 25.67], [-2.71, 11.21, 25.75], [-2.77, 8.81, 27.71], [-2.87, 12.99, 28.6], [-5.49, 7.42, 28.25], [-7.95, 9.27, 7.16], [2.65, 5.72, 7.17], [5.29, 7.49, 7.32], [0.0, 5.61, 9.85], [-0.0, 1.88, 9.84], [2.64, 3.75, 9.74], [-7.95, 9.37, 12.45], [2.65, 5.62, 12.45], [0.0, 0.0, 12.45], [0.0, 5.62, 15.1], [0.0, 1.87, 15.1], [2.65, 3.75, 15.1], [-7.95, 9.37, 17.75], [2.65, 5.62, 17.75], [0.0, 0.0, 17.75], [0.0, 5.62, 20.4], [0.0, 1.87, 20.4], [2.65, 3.75, 20.4], [-7.95, 9.37, 23.05], [2.65, 5.62, 23.05], [0.0, 0.0, 23.05], [-0.04, 5.55, 25.47], [-0.02, 1.86, 25.7], [2.64, 3.75, 25.7], [-7.98, 9.5, 28.47], [2.62, 5.9, 27.89], [0.02, 0.05, 28.24], [2.65, 9.27, 7.16], [-2.65, 5.72, 7.17], [-0.01, 7.49, 7.32], [-5.3, 5.61, 9.85], [-0.0, 9.38, 9.84], [-2.66, 3.75, 9.74], [-2.65, 1.87, 12.45], [-2.65, 5.62, 12.45], [0.0, 7.5, 12.45], [-5.3, 5.62, 15.1], [0.0, 9.37, 15.1], [-2.65, 3.75, 15.1], [2.65, 9.37, 17.75], [-2.65, 5.62, 17.75], [0.0, 7.5, 17.75], [-5.3, 5.62, 20.4], [0.0, 9.37, 20.4], [-2.65, 3.75, 20.4], [-2.65, 1.87, 23.05], [-2.65, 5.62, 23.05], [-0.0, 7.5, 23.05], [-5.28, 5.58, 25.8], [0.09, 9.52, 25.54], [-2.6, 3.74, 25.86], [2.59, 9.16, 28.71], [-1.93, 5.39, 28.63], [0.05, 7.55, 27.87], [-3.72, 5.44, 46.6], [-2.08, 7.75, 46.08], [-2.4, 3.56, 44.94], [-0.77, 5.87, 44.43], [-2.39, 3.57, 42.09], [-0.77, 5.88, 41.59], [-4.62, 4.16, 40.43], [-3.01, 6.47, 39.94], [-4.59, 4.2, 37.6], [-2.98, 6.51, 37.11], [-2.4, 7.29, 35.94], [-1.66, 4.59, 35.44], [-2.38, 7.15, 33.17], [-1.73, 4.49, 32.47], [-1.33, 5.2, 31.2], [-4.24, 5.32, 30.99], [-0.19, 2.94, 46.6], [1.45, 5.25, 46.08], [-9.46, 8.56, 44.94], [-7.83, 10.87, 44.43], [-9.46, 8.57, 42.09], [-7.84, 10.88, 41.59], [-1.08, 1.66, 40.43], [0.53, 3.97, 39.94], [-1.06, 1.71, 37.6], [0.56, 4.01, 37.11], [1.13, 4.8, 35.94], [-8.72, 9.61, 35.45], [1.1, 4.78, 32.94], [-8.69, 9.64, 32.49], [-8.12, 10.37, 31.29], [-0.27, 2.56, 30.88], [0.69, 7.93, 46.6], [-2.96, 2.75, 46.08], [2.02, 6.06, 44.94], [3.65, 8.37, 44.43], [2.03, 6.07, 42.09], [3.64, 8.38, 41.59], [-0.2, 6.66, 40.43], [1.41, 8.97, 39.94], [-0.17, 6.7, 37.6], [1.44, 9.01, 37.11], [2.02, 9.79, 35.94], [2.74, 7.1, 35.43], [1.96, 9.78, 33.08], [2.72, 7.08, 32.53], [3.19, 7.91, 31.35], [0.34, 7.68, 31.06], [-7.26, 7.93, 46.6], [-5.61, 10.24, 46.08], [-5.93, 6.06, 44.94], [-4.3, 8.37, 44.43], [-5.92, 6.07, 42.09], [-4.31, 8.38, 41.59], [-8.15, 6.66, 40.43], [-6.54, 8.97, 39.94], [-8.12, 6.7, 37.6], [-6.51, 9.01, 37.11], [-5.93, 9.79, 35.94], [-5.21, 7.1, 35.55], [-5.97, 9.92, 33.17], [-5.21, 7.07, 32.86], [-4.56, 7.96, 31.84], [-7.22, 7.68, 31.12], [-6.37, 12.93, 46.6], [-10.03, 7.75, 46.08], [-5.04, 11.06, 44.94], [-3.42, 13.36, 44.43], [-5.04, 11.07, 42.09], [-3.42, 13.37, 41.59], [-7.27, 11.66, 40.43], [-5.66, 13.97, 39.94], [-7.24, 11.7, 37.6], [-5.63, 14.01, 37.11], [-5.05, 14.79, 35.94], [-4.3, 12.11, 35.47], [-10.35, 7.32, 33.03], [-4.27, 12.13, 32.53], [-3.63, 12.86, 31.38], [-6.36, 12.83, 30.84], [-2.84, 10.43, 46.6], [-6.5, 5.25, 46.08], [-1.51, 8.56, 44.94], [0.12, 10.87, 44.43], [-1.51, 8.57, 42.09], [0.11, 10.88, 41.59], [-3.73, 9.16, 40.43], [-2.12, 11.47, 39.94], [-3.71, 9.2, 37.6], [-2.09, 11.51, 37.11], [-1.52, 12.29, 35.94], [-0.79, 9.59, 35.49], [-1.54, 12.26, 33.19], [-0.86, 9.58, 32.7], [-0.31, 10.38, 31.55], [-3.05, 10.06, 31.05]], "relaxed_positions_A": [[-2.65, 9.27, 7.16], [-7.95, 5.72, 7.17], [-5.31, 7.49, 7.32], [-5.3, 13.11, 9.85], [-5.3, 9.38, 9.84], [-2.66, 11.24, 9.74], [-2.65, 9.37, 12.45], [-7.95, 5.62, 12.45], [-5.3, 7.5, 12.45], [-5.3, 13.12, 15.1], [-5.3, 9.37, 15.1], [-2.65, 11.24, 15.1], [-2.65, 9.37, 17.75], [-7.95, 5.62, 17.75], [-5.3, 7.5, 17.75], [-5.3, 13.12, 20.4], [-5.3, 9.37, 20.4], [-2.65, 11.24, 20.4], [-2.65, 9.37, 23.05], [-2.65, 13.12, 23.05], [-5.3, 7.5, 23.05], [-5.2, 13.14, 25.66], [-5.46, 9.33, 25.67], [-2.7, 11.21, 25.74], [-2.73, 8.8, 27.69], [-2.88, 13.01, 28.62], [-5.43, 7.43, 28.31], [-7.95, 9.27, 7.16], [2.65, 5.72, 7.17], [5.29, 7.49, 7.32], [0.0, 5.61, 9.85], [-0.0, 1.88, 9.84], [2.64, 3.75, 9.74], [-7.95, 9.37, 12.45], [2.65, 5.62, 12.45], [0.0, 0.0, 12.45], [0.0, 5.62, 15.1], [0.0, 1.87, 15.1], [2.65, 3.75, 15.1], [-7.95, 9.37, 17.75], [2.65, 5.62, 17.75], [0.0, 0.0, 17.75], [0.0, 5.62, 20.4], [0.0, 1.87, 20.4], [2.65, 3.75, 20.4], [-7.95, 9.37, 23.05], [2.65, 5.62, 23.05], [0.0, 0.0, 23.05], [-0.04, 5.55, 25.48], [-0.02, 1.86, 25.72], [2.64, 3.75, 25.7], [-7.96, 9.48, 28.46], [2.65, 5.92, 27.86], [0.02, 0.07, 28.29], [2.65, 9.27, 7.16], [-2.65, 5.72, 7.17], [-0.01, 7.49, 7.32], [-5.3, 5.61, 9.85], [-0.0, 9.38, 9.84], [-2.66, 3.75, 9.74], [-2.65, 1.87, 12.45], [-2.65, 5.62, 12.45], [0.0, 7.5, 12.45], [-5.3, 5.62, 15.1], [0.0, 9.37, 15.1], [-2.65, 3.75, 15.1], [2.65, 9.37, 17.75], [-2.65, 5.62, 17.75], [0.0, 7.5, 17.75], [-5.3, 5.62, 20.4], [0.0, 9.37, 20.4], [-2.65, 3.75, 20.4], [-2.65, 1.87, 23.05], [-2.65, 5.62, 23.05], [0.0, 7.5, 23.05], [-5.3, 5.59, 25.83], [0.1, 9.51, 25.55], [-2.6, 3.74, 25.88], [2.55, 9.2, 28.71], [-1.95, 5.41, 28.64], [0.07, 7.53, 27.89], [-3.74, 5.42, 46.59], [-2.1, 7.73, 46.07], [-2.41, 3.54, 44.92], [-0.78, 5.85, 44.42], [-2.4, 3.55, 42.08], [-0.79, 5.86, 41.58], [-4.63, 4.15, 40.42], [-3.02, 6.45, 39.92], [-4.61, 4.19, 37.59], [-2.99, 6.5, 37.1], [-2.42, 7.28, 35.93], [-1.68, 4.56, 35.41], [-2.37, 7.17, 33.16], [-1.71, 4.5, 32.49], [-1.35, 5.18, 31.19], [-4.25, 5.32, 30.98], [-0.2, 2.92, 46.59], [1.44, 5.23, 46.07], [-9.48, 8.54, 44.92], [-7.85, 10.85, 44.42], [-9.47, 8.55, 42.08], [-7.85, 10.86, 41.58], [-1.1, 1.65, 40.42], [0.51, 3.96, 39.92], [-1.07, 1.69, 37.59], [0.54, 4.0, 37.1], [1.12, 4.78, 35.93], [-8.74, 9.58, 35.41], [1.1, 4.79, 32.95], [-8.69, 9.65, 32.5], [-8.12, 10.39, 31.3], [-0.27, 2.54, 30.87], [0.68, 7.92, 46.59], [-2.98, 2.73, 46.07], [2.01, 6.04, 44.92], [3.63, 8.35, 44.42], [2.01, 6.05, 42.08], [3.63, 8.36, 41.58], [-0.21, 6.64, 40.42], [1.4, 8.95, 39.92], [-0.19, 6.69, 37.59], [1.43, 8.99, 37.1], [2.0, 9.78, 35.93], [2.73, 7.08, 35.41], [1.97, 9.8, 33.09], [2.72, 7.08, 32.55], [3.21, 7.92, 31.39], [0.35, 7.67, 31.07], [-7.27, 7.92, 46.59], [-5.63, 10.23, 46.07], [-5.94, 6.04, 44.92], [-4.32, 8.35, 44.42], [-5.94, 6.05, 42.08], [-4.32, 8.36, 41.58], [-8.16, 6.64, 40.42], [-6.55, 8.95, 39.92], [-8.14, 6.69, 37.59], [-6.52, 8.99, 37.1], [-5.95, 9.78, 35.93], [-5.22, 7.08, 35.52], [-5.96, 9.93, 33.16], [-5.22, 7.06, 32.85], [-4.57, 7.98, 31.86], [-7.22, 7.68, 31.11], [-6.39, 12.91, 46.59], [-10.05, 7.73, 46.07], [-5.06, 11.04, 44.92], [-3.43, 13.35, 44.42], [-5.05, 11.05, 42.08], [-3.44, 13.36, 41.58], [-7.28, 11.64, 40.42], [-5.67, 13.95, 39.92], [-7.26, 11.68, 37.59], [-5.64, 13.99, 37.1], [-5.07, 14.77, 35.93], [-4.32, 12.09, 35.44], [-10.34, 7.33, 33.02], [-4.28, 12.12, 32.53], [-3.64, 12.84, 31.37], [-6.38, 12.83, 30.83], [-2.85, 10.42, 46.59], [-6.51, 5.23, 46.07], [-1.53, 8.54, 44.92], [0.1, 10.85, 44.42], [-1.52, 8.55, 42.08], [0.1, 10.86, 41.58], [-3.75, 9.14, 40.42], [-2.14, 11.45, 39.92], [-3.72, 9.18, 37.59], [-2.11, 11.49, 37.1], [-1.53, 12.27, 35.93], [-0.81, 9.57, 35.46], [-1.55, 12.27, 33.18], [-0.86, 9.57, 32.69], [-0.29, 10.4, 31.57], [-3.06, 10.05, 31.04]], "largest_force_eV_per_A": 0.04}, "run_times": ["structure search with the learned potential PET-MAD and D3 (177 atoms): 411 s on 16 vCPUs (AMD EPYC).", "r²SCAN+rVV10 potentials and edges of a bulk crystal in our DFT code, 2 runs (3 to 4 atoms): 5 to 7 s each on 16 vCPUs (AMD EPYC).", "HSE06 band edges of a bulk crystal in our DFT code, 2 runs (3 to 4 atoms): 6 to 7 s each on 16 vCPUs (AMD EPYC).", "r²SCAN+rVV10 relaxation of a slab in our DFT code, 3 runs (81 to 177 atoms): 41 to 748 s each on 16 vCPUs (AMD EPYC, Intel Xeon).", "r²SCAN+rVV10 single point of a slab in our DFT code, 3 runs (81 to 177 atoms): 45 to 473 s each on 16 vCPUs (Intel Xeon)."]}